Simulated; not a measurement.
{"subject": "Diffusion of N along the coincidence interface of Mo(110) with TiN(001)", "series": ["Solutes and the host's own atoms diffusing along the coincidence interface of Mo(110) with TiN(001), in which the moving element changes", "Diffusion of N along interfaces of Mo (bcc), in which the liner or cap changes"], "method": "Plane-wave PAW r²SCAN, at a cutoff of 510 eV, with no spin–orbit coupling, zero-point energy, tunnelling or entropy. The periodic cell has 150 sites and one defect, 8.2 Å from its images. Its size is fixed, as are the atoms at its second interface, 13.4 Å away through the Mo and 8.8 Å on the other side. The perfect crystal's cell has 128 sites, and meshes that are about as dense. A learned potential proposed the defect's forms and the hops between them, some of several atoms at once, from 4.5 Å into the Mo, where heights are negative, to 1.0 Å beyond the interface. The guest wasn't tried on the sites of the TiN or inside that, where it may lie lower. An optimiser of ours then relaxed on r²SCAN's forces the forms that might be lowest, and the forms and saddles of the lowest routes, aiming at 0.03 eV/Å, on 5 k-points and with a Gaussian smearing of 0.25 eV. Those runs had no spin. Hops in which atoms pass from site to site in a ring round the cell were left out. Each relaxed hop was traced from end to end, in steps that move no atom by more than about 1 Å, so a short one may have no points but its ends and its top. No frequencies were calculated. Each energy is a single point on 30 k-points, with a search for lower electronic states, extrapolated from a smearing of 0.15 eV. There the program solves a few k-points and interpolates to the rest, and the search's trials take a coarser mesh. The other methods are such single points on r²SCAN's deciding structures, on 30 k-points, scaled to their own volume of Mo: PBEsol (480 eV, lengths × 0.9932) and RPBE (480 eV, lengths × 1.008). Lengths, charges and moments are r²SCAN's. A route is a chain of hops that carries N on without end, at least partly along the named direction, and its migration barrier is its highest point over that defect's lowest form. Each activation energy counts from the lowest state in its own cell, so where the interface binds the mover it can have a higher one than the crystal and still carry more. An activation energy adds the cost of forming that defect from the lowest state of N in the same cell, with the host's atoms taken from or given to the perfect crystal. N was made to travel only as an interstitial.", "known_errors": "In random cases without a gap, a second search, twice as hard and on another potential, changed the easiest direction's value by 0.03 eV on average (2% of the mean value), and by over 0.1 eV in 4 of 32, and the other direction's by 0.02 eV on average (1% of the mean value), and by over 0.1 eV in 3 of 32. In tests, mostly of metals' grain boundaries, a new search in a cell of about twice the area changed the easiest direction's value by 0.15 eV on average (8% of the mean value), and by over 0.1 eV in 7 of 12, and the other direction's by 0.13 eV on average (6% of the mean value), and by over 0.1 eV in 3 of 11. One ordered boundary or interface at 0 K isn't a real one, which is more disordered and has many routes.", "lab_check": "This sort missed its lab check, of activation energies along wires' interfaces. Differences between liners or caps were off by 0.39 eV, or 128% of their measured size. Real liners and caps are often amorphous, and ours are crystals.", "clean_interface": {"method": "r²SCAN", "surface_cells_of_wire_and_partner": [12, 10], "angle_between_their_shortest_lattice_vectors_deg": 26.2, "wire_strain_percent": 0, "partner_principal_strains_percent": [-1.9, -4.1], "wire_thickness_A": 13.4, "partner_thickness_A": 8.8, "wire_atoms_in_a_full_layer": 12, "wire_atoms_added_at_the_interface": -2, "wires_outer_layers": [{"atoms": 10, "spacing_from_the_partners_first_layer_A": 2.15}], "pairs_across_the_interface": {"Mo-N": {"shortest_A": 2.19, "within_2.7_A": {"pairs_per_nm2": 11.9, "mean_A": 2.21}}, "Mo-Ti": {"shortest_A": 2.7, "within_3.77_A": {"pairs_per_nm2": 47.5, "mean_A": 2.96}}}, "work_of_parting_one_layer_within_the_wire_J_m2": 5.0, "found_by": "learned potentials' searches over translations and the number of the wire's atoms, with the lowest forms relaxed in r²SCAN. The orientation and termination were chosen, and the interface was kept sharp."}, "in_the_perfect_crystal": [{"defect": "N on a site", "searched": {"PET-MAD": {"starts": 5, "forms": 1}, "r²SCAN": {"forms": 1}}, "forms": [{"form": "A", "N": {"neighbours_A": {"Mo": [2.03, 2.12, 2.12, 2.12, 2.12]}, "next_atom_beyond_those_A": 3.45, "Voronoi_volume_A3": 12.8, "from_the_nearest_Mo_site_A": 1.37, "Bader_charge_e": -1.41}, "over_the_lowest_form_eV": {"r²SCAN": 0.0}}], "lowest_form_over_the_lowest_state_of_N_here_eV": {"r²SCAN": 1.05, "PBEsol": 0.96, "RPBE": 0.87}}, {"defect": "N as an interstitial", "searched": {"PET-MAD": {"starts": 18, "forms": 1, "paths": 10}, "r²SCAN": {"forms": 1, "paths": 1}}, "forms": [{"form": "A", "N": {"neighbours_A": {"Mo": [1.93, 1.93, 2.19, 2.19, 2.19, 2.19]}, "next_atom_beyond_those_A": 3.54, "Voronoi_volume_A3": 9.2, "Bader_charge_e": -1.54}, "over_the_lowest_form_eV": {"r²SCAN": 0.0}}], "lowest_form_over_the_lowest_state_of_N_here_eV": {"r²SCAN": 0.0, "PBEsol": 0.0, "RPBE": 0.0}, "main_hops": [{"hop": 1, "between_forms": ["A", "A"], "atoms_that_move_A": [["N", 1.57]], "N_at_the_top": {"neighbours_A": {"Mo": [1.95, 1.95, 1.95, 1.95]}, "next_atom_beyond_those_A": 2.87, "Voronoi_volume_A3": 10.0, "Bader_charge_e": -1.44}, "top_over_its_two_ends_eV": {"r²SCAN": [0.79, 0.79]}, "top_over_the_lowest_form_eV": {"r²SCAN": 0.79}}], "lowest_route_in_any_direction": {"hops_in_a_repeat": 2, "repeat_A": 3.15, "highest_hop": 1, "migration_barrier_eV": {"r²SCAN": 0.79, "PBEsol": 0.79, "RPBE": 0.68}}}], "at_the_interface": [{"defect": "N on a site", "searched": {"PET-MAD": {"starts": 27, "forms": 12}, "r²SCAN": {"forms": 1}}, "forms": [{"form": "A", "N": {"height_A": -1.06, "neighbours_A": {"Mo": [2.02, 2.02, 2.09, 2.16], "Ti": [2.06]}, "next_atom_beyond_those_A": 2.94, "Voronoi_volume_A3": 12.0, "from_the_nearest_Mo_site_A": 1.77, "Bader_charge_e": -1.5}, "over_the_lowest_form_eV": {"r²SCAN": 0.0}}], "lowest_form_over_the_lowest_state_of_N_here_eV": {"r²SCAN": 1.22, "PBEsol": 1.39, "RPBE": 1.0}}, {"defect": "N as an interstitial", "searched": {"PET-MAD": {"starts": 192, "forms": 43, "paths": 464}, "r²SCAN": {"forms": 10, "paths": 11, "further_tops_looked_at": 26}}, "forms": [{"form": "A", "N": {"height_A": -1.14, "neighbours_A": {"Mo": [2.02, 2.04, 2.15, 2.17], "Ti": [2.09]}, "next_atom_beyond_those_A": 2.66, "Voronoi_volume_A3": 10.3, "Bader_charge_e": -1.54}, "over_the_lowest_form_eV": {"r²SCAN": 0.0}}, {"form": "B", "N": {"height_A": -1.32, "neighbours_A": {"Mo": [2.07, 2.07, 2.38, 2.39, 2.43, 2.45], "Ti": [2.15]}, "next_atom_beyond_those_A": 3.13, "Voronoi_volume_A3": 10.6, "Bader_charge_e": -1.56}, "over_the_lowest_form_eV": {"r²SCAN": 0.05}}, {"form": "C", "N": {"height_A": -1.08, "neighbours_A": {"Mo": [2.04, 2.04, 2.12, 2.12, 2.32], "Ti": [2.1]}, "next_atom_beyond_those_A": 2.97, "Voronoi_volume_A3": 9.6, "Bader_charge_e": -1.57}, "over_the_lowest_form_eV": {"r²SCAN": 0.09}}, {"form": "D", "N": {"height_A": -1.44, "neighbours_A": {"Mo": [2.2, 2.21, 2.29, 2.29, 2.32, 2.33], "Ti": [2.22]}, "next_atom_beyond_those_A": 3.0, "Voronoi_volume_A3": 10.4, "Bader_charge_e": -1.54}, "over_the_lowest_form_eV": {"r²SCAN": 0.34}}, {"form": "E", "N": {"height_A": -1.18, "neighbours_A": {"Mo": [2.08, 2.12, 2.28, 2.31, 2.36], "Ti": [2.09]}, "next_atom_beyond_those_A": 2.93, "Voronoi_volume_A3": 10.6, "Bader_charge_e": -1.55}, "over_the_lowest_form_eV": {"r²SCAN": 0.34}}, {"form": "F", "N": {"height_A": -1.18, "neighbours_A": {"Mo": [2.04, 2.06, 2.32, 2.33, 2.34], "Ti": [2.12]}, "next_atom_beyond_those_A": 2.74, "Voronoi_volume_A3": 10.4, "Bader_charge_e": -1.55}, "over_the_lowest_form_eV": {"r²SCAN": 0.54}}, {"form": "G", "N": {"height_A": -2.18, "neighbours_A": {"Mo": [1.94, 2.0, 2.08, 2.09, 2.1]}, "next_atom_beyond_those_A": 2.68, "Voronoi_volume_A3": 9.7, "Bader_charge_e": -1.49}, "over_the_lowest_form_eV": {"r²SCAN": 0.97}}, {"form": "H", "N": {"height_A": -2.27, "neighbours_A": {"Mo": [1.96, 1.99, 2.01, 2.06, 2.12]}, "next_atom_beyond_those_A": 3.08, "Voronoi_volume_A3": 10.3, "Bader_charge_e": -1.46}, "over_the_lowest_form_eV": {"r²SCAN": 1.04}}], "lowest_form_over_the_lowest_state_of_N_here_eV": {"r²SCAN": 0.0, "PBEsol": 0.0, "RPBE": 0.0}, "main_hops": [{"hop": 1, "between_forms": ["E", "D"], "atoms_that_move_A": [["N", 2.77]], "N_at_the_top": {"height_A": -1.18, "neighbours_A": {"Mo": [1.98, 1.99, 2.09], "Ti": [2.14]}, "next_atom_beyond_those_A": 2.73, "Voronoi_volume_A3": 11.8, "Bader_charge_e": -1.41}, "top_over_its_two_ends_eV": {"r²SCAN": [0.58, 0.59]}, "top_over_the_lowest_form_eV": {"r²SCAN": 0.92}}, {"hop": 2, "between_forms": ["E", "D"], "atoms_that_move_A": [["N", 2.77]], "N_at_the_top": {"height_A": -1.17, "neighbours_A": {"Mo": [1.98, 1.99, 2.09], "Ti": [2.14]}, "next_atom_beyond_those_A": 2.73, "Voronoi_volume_A3": 11.8, "Bader_charge_e": -1.41}, "top_over_its_two_ends_eV": {"r²SCAN": [0.58, 0.59]}, "top_over_the_lowest_form_eV": {"r²SCAN": 0.92}}, {"hop": 3, "between_forms": ["G", "G"], "atoms_that_move_A": [["N", 1.15]], "N_at_the_top": {"height_A": -2.41, "neighbours_A": {"Mo": [2.01, 2.02, 2.03, 2.08, 2.2, 2.56]}, "next_atom_beyond_those_A": 3.15, "Voronoi_volume_A3": 10.1, "Bader_charge_e": -1.46}, "top_over_its_two_ends_eV": {"r²SCAN": [0.3, 0.3]}, "top_over_the_lowest_form_eV": {"r²SCAN": 1.27}}, {"hop": 4, "between_forms": ["H", "F"], "atoms_that_move_A": [["N", 1.67]], "N_at_the_top": {"height_A": -2.12, "neighbours_A": {"Mo": [2.01, 2.01, 2.12, 2.15]}, "next_atom_beyond_those_A": 2.48, "Voronoi_volume_A3": 10.4, "Bader_charge_e": -1.44}, "top_over_its_two_ends_eV": {"r²SCAN": [0.47, 0.97]}, "top_over_the_lowest_form_eV": {"r²SCAN": 1.51}}, {"hop": 5, "between_forms": ["E", "F"], "atoms_that_move_A": [["N", 2.97]], "N_at_the_top": {"height_A": -1.19, "neighbours_A": {"Mo": [1.96, 1.98, 2.09], "Ti": [2.14]}, "next_atom_beyond_those_A": 2.72, "Voronoi_volume_A3": 11.8, "Bader_charge_e": -1.4}, "top_over_its_two_ends_eV": {"r²SCAN": [1.32, 1.12]}, "top_over_the_lowest_form_eV": {"r²SCAN": 1.66}}, {"hop": 6, "between_forms": ["B", "E"], "atoms_that_move_A": [["N", 2.98]], "N_at_the_top": {"height_A": -1.24, "neighbours_A": {"Mo": [1.91, 1.93, 2.14], "Ti": [2.27]}, "next_atom_beyond_those_A": 2.66, "Voronoi_volume_A3": 11.8, "Bader_charge_e": -1.39}, "top_over_its_two_ends_eV": {"r²SCAN": [1.64, 1.34]}, "top_over_the_lowest_form_eV": {"r²SCAN": 1.68}}, {"hop": 7, "between_forms": ["C", "H"], "atoms_that_move_A": [["N", 1.93], ["Mo", 0.8]], "N_at_the_top": {"height_A": -2.12, "neighbours_A": {"Mo": [1.96, 1.96, 1.96, 1.99]}, "next_atom_beyond_those_A": 2.79, "Voronoi_volume_A3": 10.7, "Bader_charge_e": -1.41}, "top_over_its_two_ends_eV": {"r²SCAN": [1.67, 0.72]}, "top_over_the_lowest_form_eV": {"r²SCAN": 1.76}}], "lowest_route_along_[-111]": {"hops_in_a_repeat": 4, "repeat_A": {"[-111]": 8.18, "[1-12]": 0.0}, "highest_hop": 6, "migration_barrier_eV": {"r²SCAN": 1.68, "PBEsol": 1.67, "RPBE": 1.5}}, "lowest_route_along_[1-12]": {"hops_in_a_repeat": 11, "repeat_A": {"[-111]": 1.82, "[1-12]": 10.29}, "highest_hop": 7, "migration_barrier_eV": {"r²SCAN": 1.76, "PBEsol": 1.68, "RPBE": 1.55}}}], "result": {"in the perfect crystal": {"carried_in_r²SCAN_by": "N as an interstitial", "activation_energy_eV": {"r²SCAN": 0.79, "PBEsol": 0.79, "RPBE": 0.68}}, "along [-111]": {"carried_in_r²SCAN_by": "N as an interstitial", "activation_energy_eV": {"r²SCAN": 1.68, "PBEsol": 1.67, "RPBE": 1.5}}, "along [1-12]": {"carried_in_r²SCAN_by": "N as an interstitial", "activation_energy_eV": {"r²SCAN": 1.76, "PBEsol": 1.68, "RPBE": 1.55}}, "segregation_energy_eV_negative_if_bound": {"r²SCAN": -2.32, "PBEsol": -2.28, "RPBE": -2.12}, "easiest_top_over_the_lowest_state_in_the_perfect_crystal_eV": {"r²SCAN": -0.64, "PBEsol": -0.61, "RPBE": -0.62}, "easiest_direction_less_the_perfect_crystal_eV": {"r²SCAN": 0.89, "PBEsol": 0.88, "RPBE": 0.82}, "agreement": "The methods agree on the sign. In r²SCAN, PBEsol and RPBE the activation energy is higher along the interface. They span 0.07 eV, or 8% of the largest.", "with_the_segregation_energy_counted": {"about": "That difference plus the segregation energy is the change in the activation energy of the flux of N, while it's dilute and in equilibrium with the perfect crystal. A strongly bound one soon fills its sites, and then gains less.", "easiest_direction_less_the_perfect_crystal_eV": {"r²SCAN": -1.43, "PBEsol": -1.4, "RPBE": -1.3}, "agreement": "The methods agree on the sign. In r²SCAN, PBEsol and RPBE that flux has a lower activation energy along the interface. They span 0.13 eV, or 9% of the largest."}, "log10_rates": {"about": "The common logarithm of (kT/h) exp(−E/kT), per second, with that activation energy as E. The prefactor is assumed, and entropies and correlation are left out, so it may be off by a few powers of ten.", "at_100_C": {"easiest direction": {"r²SCAN": -9.8, "PBEsol": -9.7, "RPBE": -7.4, "spread": 2.4}, "perfect crystal": {"r²SCAN": 2.2, "PBEsol": 2.2, "RPBE": 3.7, "spread": 1.5}}, "at_400_C": {"easiest direction": {"r²SCAN": 0.6, "PBEsol": 0.6, "RPBE": 1.9, "spread": 1.3}, "perfect crystal": {"r²SCAN": 7.2, "PBEsol": 7.2, "RPBE": 8.1, "spread": 0.9}}}}, "structures": {"of": "N as an interstitial, at the interface, relaxed in r²SCAN", "cell_A": [[8.1857, 0.0, 0.0], [1.819, 10.29, 0.0], [0.0, 0.0, 22.2019]], "interface_at_z_A": 11.1, "symbols": "Mo Mo Mo Mo Mo Mo Mo Mo Mo Mo Mo Mo Ti N Ti N Ti N Ti N Ti N Ti N Ti N Ti N Ti N Ti N Mo Mo Mo Mo Mo Mo Mo Mo Mo Mo Mo Mo Mo Mo Mo Mo Mo Mo Mo Mo Mo Mo Mo Mo Mo Mo Mo Mo Mo Mo Mo Mo Mo Mo Mo Mo Mo Mo Mo Mo Mo Mo Mo Mo Mo Mo Mo Mo Mo Mo Mo Mo Mo Mo Mo Mo Mo Mo Ti N Ti N Ti N Ti N Ti N Ti N Ti N Ti N Ti N Ti N Ti N Ti N Ti N Ti N Ti N Ti N Ti N Ti N Ti N Ti N Ti N Ti N Ti N Ti N Ti N Ti N Ti N Ti N Ti N Ti N N", "lowest_form_A": [[7.68, 1.22, 21.23], [2.3, 1.41, 21.02], [1.3, 3.85, 21.28], [8.7, 6.45, 21.28], [5.03, 1.29, 21.18], [4.08, 3.93, 20.91], [3.11, 6.45, 21.2], [2.32, 9.08, 21.23], [6.89, 3.86, 21.2], [5.91, 6.38, 20.91], [4.97, 9.02, 21.18], [7.7, 8.9, 21.02], [1.99, 4.15, 18.68], [8.09, 4.12, 18.71], [8.17, 2.11, 18.73], [6.09, 2.06, 18.51], [6.17, 0.06, 18.63], [4.09, 0.01, 18.45], [1.83, 8.19, 18.73], [7.98, 8.29, 18.67], [8.01, 6.15, 18.68], [5.99, 6.21, 18.71], [6.02, 4.1, 18.63], [4.01, 4.09, 18.71], [4.03, 2.01, 18.58], [2.02, 2.01, 18.67], [3.83, 10.24, 18.63], [8.18, 0.01, 18.63], [5.96, 8.29, 18.58], [3.91, 8.24, 18.51], [3.98, 6.2, 18.63], [1.91, 6.19, 18.71], [8.62, 10.26, 1.16], [1.36, 0.05, 1.16], [0.45, 2.56, 1.17], [7.69, 5.16, 1.15], [4.08, 0.01, 1.07], [3.17, 2.61, 1.11], [2.3, 5.15, 1.15], [9.53, 7.76, 1.17], [5.88, 2.59, 1.1], [5.0, 5.16, 1.09], [4.11, 7.73, 1.1], [6.82, 7.7, 1.11], [7.7, 9.03, 3.36], [2.27, 9.02, 3.37], [7.7, 1.31, 3.36], [6.8, 3.88, 3.36], [4.99, 9.02, 3.36], [2.28, 1.3, 3.35], [1.35, 3.88, 3.36], [8.63, 6.46, 3.36], [4.98, 1.31, 3.36], [4.09, 3.88, 3.35], [3.18, 6.45, 3.36], [5.89, 6.46, 3.35], [6.8, 7.73, 5.6], [9.53, 7.75, 5.57], [6.8, 0.01, 5.57], [5.89, 2.6, 5.56], [4.09, 7.75, 5.57], [1.35, 0.03, 5.58], [0.45, 2.59, 5.56], [7.7, 5.17, 5.56], [4.06, 0.04, 5.59], [3.17, 2.61, 5.6], [2.27, 5.18, 5.56], [4.99, 5.17, 5.6], [5.9, 6.44, 7.83], [8.64, 6.51, 7.8], [7.7, 9.02, 7.8], [5.03, 1.33, 7.81], [3.1, 6.46, 7.77], [2.27, 9.07, 7.81], [7.69, 1.28, 7.74], [6.87, 3.91, 7.77], [4.96, 9.01, 7.85], [2.26, 1.39, 7.87], [1.31, 3.94, 7.75], [4.09, 3.92, 7.83], [5.76, 4.09, 10.11], [7.82, 5.8, 10.1], [6.25, 8.28, 10.04], [2.24, 4.55, 10.03], [1.64, 7.84, 10.0], [6.42, 0.14, 9.98], [4.25, 6.29, 10.08], [3.64, 10.05, 9.98], [8.22, 2.43, 9.97], [4.02, 2.06, 10.09], [8.11, 4.1, 12.19], [6.05, 4.1, 12.26], [6.11, 2.05, 12.15], [4.05, 2.04, 12.23], [4.12, -0.02, 12.08], [2.05, -0.01, 12.18], [8.01, 8.2, 12.13], [5.98, 8.24, 12.21], [6.01, 6.17, 12.22], [3.97, 6.19, 12.26], [4.0, 4.13, 12.22], [1.98, 4.11, 12.22], [2.01, 2.05, 12.04], [8.16, 2.05, 12.19], [8.2, -0.03, 12.11], [6.17, -0.01, 12.18], [3.92, 8.23, 12.14], [1.86, 8.2, 12.2], [1.91, 6.16, 12.18], [8.05, 6.15, 12.26], [6.05, 4.1, 14.35], [4.01, 4.11, 14.36], [4.05, 2.04, 14.31], [2.0, 2.05, 14.31], [2.04, -0.0, 14.29], [8.19, -0.01, 14.29], [5.97, 8.24, 14.31], [3.91, 8.23, 14.29], [3.96, 6.18, 14.35], [1.92, 6.17, 14.35], [1.97, 4.11, 14.37], [8.1, 4.11, 14.35], [8.16, 2.05, 14.31], [6.1, 2.05, 14.3], [6.15, -0.0, 14.29], [4.1, -0.0, 14.25], [1.86, 8.22, 14.31], [8.01, 8.23, 14.32], [8.05, 6.16, 14.36], [6.01, 6.17, 14.36], [4.0, 4.11, 16.53], [1.95, 4.11, 16.53], [1.99, 2.05, 16.51], [8.14, 2.05, 16.49], [8.19, 0.0, 16.48], [6.14, 0.0, 16.45], [3.9, 8.24, 16.46], [1.86, 8.24, 16.49], [1.9, 6.18, 16.51], [8.05, 6.18, 16.53], [8.1, 4.11, 16.51], [6.05, 4.12, 16.5], [6.11, 2.05, 16.46], [4.05, 2.06, 16.45], [4.09, 0.0, 16.44], [2.04, 0.0, 16.45], [8.02, 8.24, 16.51], [5.96, 8.24, 16.45], [6.01, 6.18, 16.53], [3.95, 6.18, 16.5], [2.01, 1.9, 9.96]], "top_of_the_easiest_route_A": [[7.68, 1.22, 21.23], [2.3, 1.41, 21.02], [1.3, 3.85, 21.28], [8.7, 6.45, 21.28], [5.03, 1.29, 21.18], [4.08, 3.93, 20.91], [3.11, 6.45, 21.2], [2.32, 9.08, 21.23], [6.89, 3.86, 21.2], [5.91, 6.38, 20.91], [4.97, 9.02, 21.18], [7.7, 8.9, 21.02], [1.99, 4.15, 18.68], [8.09, 4.12, 18.71], [8.17, 2.11, 18.73], [6.09, 2.06, 18.51], [6.17, 0.06, 18.63], [4.09, 0.01, 18.45], [1.83, 8.19, 18.73], [7.98, 8.29, 18.67], [8.01, 6.15, 18.68], [5.99, 6.21, 18.71], [6.02, 4.1, 18.63], [4.01, 4.09, 18.71], [4.03, 2.01, 18.58], [2.02, 2.01, 18.67], [3.83, 10.24, 18.63], [8.18, 0.01, 18.63], [5.96, 8.29, 18.58], [3.91, 8.24, 18.51], [3.98, 6.2, 18.63], [1.91, 6.19, 18.71], [8.63, 10.26, 1.16], [1.37, 0.05, 1.16], [0.45, 2.56, 1.17], [7.69, 5.16, 1.15], [4.09, 0.01, 1.07], [3.17, 2.61, 1.11], [2.3, 5.15, 1.15], [9.54, 7.75, 1.17], [5.88, 2.58, 1.1], [5.0, 5.15, 1.1], [4.11, 7.73, 1.1], [6.82, 7.7, 1.11], [7.71, 9.02, 3.36], [2.28, 9.02, 3.37], [7.71, 1.3, 3.36], [6.8, 3.88, 3.36], [5.0, 9.01, 3.36], [2.28, 1.3, 3.35], [1.35, 3.87, 3.36], [8.63, 6.44, 3.36], [4.99, 1.3, 3.36], [4.09, 3.88, 3.35], [3.18, 6.45, 3.36], [5.89, 6.45, 3.35], [6.81, 7.72, 5.59], [9.54, 7.74, 5.58], [6.81, 0.01, 5.6], [5.89, 2.58, 5.56], [4.08, 7.74, 5.58], [1.36, 0.02, 5.58], [0.45, 2.59, 5.56], [7.71, 5.16, 5.56], [4.08, 0.0, 5.56], [3.17, 2.61, 5.58], [2.27, 5.18, 5.58], [4.99, 5.16, 5.59], [5.89, 6.41, 7.81], [8.64, 6.48, 7.79], [7.72, 9.01, 7.81], [4.97, 1.33, 7.83], [3.1, 6.42, 7.78], [2.3, 9.08, 7.87], [7.69, 1.28, 7.8], [6.86, 3.87, 7.74], [5.03, 8.95, 7.78], [2.28, 1.37, 7.73], [1.31, 3.86, 7.8], [4.08, 3.91, 7.83], [5.79, 3.96, 10.1], [7.75, 5.68, 10.09], [6.32, 8.2, 10.02], [2.15, 4.49, 10.09], [1.48, 7.7, 10.0], [6.23, 0.28, 9.98], [4.33, 6.14, 10.07], [4.07, 10.44, 10.0], [8.34, 2.39, 10.01], [3.91, 2.16, 10.13], [8.11, 4.1, 12.22], [6.05, 4.09, 12.28], [6.12, 2.05, 12.18], [4.06, 2.07, 12.25], [4.12, -0.0, 12.1], [2.06, 0.01, 12.18], [8.0, 8.22, 12.12], [5.96, 8.24, 12.19], [6.0, 6.16, 12.22], [3.96, 6.21, 12.23], [4.0, 4.15, 12.25], [1.96, 4.14, 12.27], [2.0, 2.09, 12.17], [8.17, 2.05, 12.18], [8.2, -0.02, 11.94], [6.17, 0.0, 12.18], [3.91, 8.23, 11.87], [1.86, 8.22, 12.17], [1.9, 6.17, 12.23], [8.03, 6.14, 12.26], [6.05, 4.11, 14.36], [4.0, 4.12, 14.37], [4.05, 2.05, 14.31], [2.01, 2.06, 14.33], [2.04, -0.02, 14.28], [8.19, -0.0, 14.26], [5.95, 8.25, 14.3], [3.91, 8.24, 14.26], [3.96, 6.21, 14.35], [1.91, 6.18, 14.36], [1.96, 4.12, 14.37], [8.1, 4.11, 14.37], [8.16, 2.04, 14.3], [6.1, 2.05, 14.31], [6.16, -0.0, 14.28], [4.1, 0.0, 14.26], [1.86, 8.24, 14.31], [8.01, 8.23, 14.31], [8.04, 6.18, 14.36], [6.0, 6.18, 14.36], [4.0, 4.12, 16.53], [1.95, 4.12, 16.53], [1.99, 2.05, 16.51], [8.15, 2.06, 16.49], [8.19, 0.0, 16.49], [6.14, 0.0, 16.45], [3.9, 8.25, 16.46], [1.86, 8.24, 16.49], [1.9, 6.19, 16.5], [8.05, 6.18, 16.53], [8.1, 4.11, 16.51], [6.05, 4.12, 16.51], [6.11, 2.05, 16.46], [4.05, 2.06, 16.46], [4.09, 0.0, 16.44], [2.04, 0.0, 16.44], [8.01, 8.25, 16.5], [5.96, 8.24, 16.45], [6.01, 6.19, 16.53], [3.95, 6.18, 16.5], [3.03, 8.84, 9.86]]}, "run_times": ["search for forms and paths on the learned potential PET-MAD, 18 runs (128 to 151 atoms): 2 to 1,580 s each on 8 vCPUs (AMD EPYC, Intel Xeon).", "search for forms and paths on the learned potential PET-MAD (151 atoms): 1,800 s on 16 vCPUs (Intel Xeon).", "force constants on the learned potential PET-MAD, from which DFT's optimiser starts, 11 runs (150 to 151 atoms): 33 to 275 s each on 8 vCPUs (AMD EPYC, Intel Xeon).", "r²SCAN relaxations of forms, paths and saddles in the DFT code, 15 runs (150 to 151 atoms): 13 to 199 s each on one H100.", "r²SCAN single point, with a search for lower electronic states, in the DFT code, 19 runs (128 to 151 atoms): 36 to 57 s each on one H100.", "PBEsol stresses of the perfect crystal, for its lattice, in the DFT code (1 atoms): 5 s on 16 vCPUs (AMD EPYC).", "PBEsol single point, with a search for lower electronic states, in the DFT code, 8 runs (128 to 151 atoms): 28 to 46 s each on one H100.", "RPBE stresses of the perfect crystal, for its lattice, in the DFT code (1 atoms): 4 s on 16 vCPUs (AMD EPYC).", "RPBE single point, with a search for lower electronic states, in the DFT code, 8 runs (128 to 151 atoms): 18 to 30 s each on one H100.", "r²SCAN single point, with a search for lower electronic states, in the DFT code (150 atoms): 44 s on one H200.", "PBEsol single point, with a search for lower electronic states, in the DFT code (150 atoms): 24 s on one H200.", "RPBE single point, with a search for lower electronic states, in the DFT code (150 atoms): 27 s on one H200.", "r²SCAN relaxations of forms, paths and saddles in the DFT code, 3 runs (128 to 129 atoms): 866 to 1,011 s each on 8 vCPUs (Intel Xeon).", "r²SCAN single point, with a search for lower electronic states, in the DFT code (128 atoms): 387 s on 16 vCPUs (AMD EPYC).", "PBEsol single point, with a search for lower electronic states, in the DFT code (128 atoms): 217 s on 16 vCPUs (AMD EPYC).", "RPBE single point, with a search for lower electronic states, in the DFT code (128 atoms): 160 s on 16 vCPUs (AMD EPYC)."]}